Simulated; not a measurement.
{"title": "Os dissolved in V₂AlC", "series": ["Guests in V₂AlC, between the sites", "Guests in V₂AlC, on the Al site", "Guests in V₂AlC, on the C site", "Guests in V₂AlC, on the V site", "Os in conducting carbides, between the sites", "Os in conducting carbides, on a metal's site", "Os in conducting carbides, on a non-metal's site"], "method": "Plane-wave PAW DFT in our DFT code, in a neutral periodic cell of the ideal crystal, of fixed size, at 0 K, with no zero-point energy or spin–orbit coupling. The learned potential PET-OMat-S 1.0 proposed starting structures, and gives none of the values. r²SCAN relaxed them with quicker settings: a 2×2×2 k-mesh, a smearing of 0.2 eV, coarser grids, larger cores for a host's late metals, and plane waves that fade out around 390 eV. r²SCAN's energies are single points at those structures, on a 6×6×5 mesh (interpolated from a coarser one) with that cutoff at 570 eV and a search for lower electronic and magnetic states, and are extrapolated from a smearing of 0.1 eV to none. PBEsol, RPBE and optB86b-vdW gave single points on the coarse mesh, with spin only where r²SCAN has moments and with those structures stretched to each one's own lattice, and take r²SCAN's correction for the mesh.", "definitions": "A solution energy is that of putting one guest atom in the crystal, and is positive where that costs energy. The guest comes from hexagonal close-packed Os. A removed host atom joins its own pure element (body-centred cubic V; face-centred cubic Al; diamond), so energies for different sites aren't for one equilibrium. A relaxation volume is by how much the defect would swell the crystal at a fixed shape (which the bulk modulus also assumes), from the cell's pressure. The strain energy is roughly what that swelling would take off the solution energy, and hasn't been taken off.", "known_errors": "These solution energies haven't been checked against measurements. In tests, a final mesh 1.6 times as dense moved 9 solution energies by 0.03 eV on average (0.9% of their size, and 0.06 eV at most). Cells of twice the size moved 15 solution energies by 0.05 eV on average (1.4% of their size, and 0.19 eV at most). VASP in our DFT code's place moved 9 solution energies by 0.01 eV on average (0.3% of their size, and 0.03 eV at most).", "host": {"name": "V₂AlC", "structure": "layered MAX phase", "space_group": "P6_3/mmc (194)", "r²SCAN lattice constants, Å": [2.886, 2.886, 13.119], "r²SCAN bulk modulus, GPa": 185, "supercell": "128 sites, at least 11.54 Å from their images", "formation energy, eV per atom": {"r²SCAN": -0.62, "PBEsol": -0.58, "RPBE": -0.56, "optB86b-vdW": -0.57}}, "sites": {"on the V site": {"solution energy, eV": {"against pure V": {"r²SCAN": 1.46, "PBEsol": 1.41, "RPBE": 1.37, "optB86b-vdW": 1.39}}, "agreement": "r²SCAN, PBEsol, RPBE and optB86b-vdW put it from 1.37 to 1.46 eV, a spread of 6% of r²SCAN's value.", "in r²SCAN": {"guest's nearest atoms' distances, Å": {"C": [2.09, 2.09, 2.09], "Al": [2.65, 2.65, 2.65]}, "guest's moment, μB": 0.0, "relaxation volume, Å³": 1.2, "those distances in the perfect crystal, Å": {"C": [2.01, 2.01, 2.01]}, "guest's distance from the site, Å": 0.09, "largest move of a host atom, Å": 0.03, "strain energy of the fixed cell, eV": 0.0, "atoms around the guest (x y z from it, Å)": "C 1.47 0.85 -1.23; C -1.47 0.85 -1.23; C 0.00 -1.70 -1.23; Al 0.00 1.66 2.06; Al 1.44 -0.83 2.06; Al -1.44 -0.83 2.06; V 0.00 1.66 -2.33; V 1.43 -0.83 -2.33; V -1.44 -0.83 -2.33; V 1.44 2.50 -0.10; V 2.88 -0.01 -0.10; V -1.44 2.50 -0.10; V 1.44 -2.50 -0.10; V -2.89 0.00 -0.10; V -1.45 -2.50 -0.10"}}, "on the Al site": {"solution energy, eV": {"against pure Al": {"r²SCAN": 0.79, "PBEsol": 0.85, "RPBE": 0.74, "optB86b-vdW": 0.79}}, "agreement": "r²SCAN, PBEsol, RPBE and optB86b-vdW put it from 0.74 to 0.85 eV, a spread of 14% of r²SCAN's value.", "in r²SCAN": {"guest's nearest atoms' distances, Å": {"V": [2.72, 2.72, 2.72, 2.73, 2.73, 2.73], "Al": [2.8, 2.8, 2.8, 2.81, 2.81, 2.81]}, "guest's moment, μB": 0.0, "relaxation volume, Å³": -0.1, "those distances in the perfect crystal, Å": {"V": [2.72, 2.72, 2.72, 2.72, 2.72, 2.72], "Al": [2.89, 2.89, 2.89, 2.89, 2.89, 2.89]}, "guest's distance from the site, Å": 0.01, "largest move of a host atom, Å": 0.08, "strain energy of the fixed cell, eV": 0.0, "atoms around the guest (x y z from it, Å)": "V 1.41 0.82 2.17; V 1.41 0.82 -2.18; V -0.01 -1.64 2.17; V -1.43 0.82 2.17; V -0.01 -1.64 -2.18; V -1.43 0.82 -2.18; Al 2.80 -0.02 0.00; Al 1.39 2.44 0.00; Al 1.41 -2.43 0.00; Al -1.40 2.43 0.00; Al -1.42 -2.43 0.00; Al -2.81 -0.02 0.00"}}, "on the C site": {"solution energy, eV": {"against pure C": {"r²SCAN": 6.36, "PBEsol": 6.42, "RPBE": 5.9, "optB86b-vdW": 6.19}}, "agreement": "r²SCAN, PBEsol, RPBE and optB86b-vdW put it from 5.90 to 6.42 eV, a spread of 8% of r²SCAN's value.", "in r²SCAN": {"guest's nearest atoms' distances, Å": {"V": [2.21, 2.21, 2.21, 2.74, 2.74, 2.74], "Al": [2.71, 2.71, 2.71]}, "guest's moment, μB": 0.0, "relaxation volume, Å³": 21.4, "those distances in the perfect crystal, Å": {"V": [2.01, 2.01, 2.01, 2.01, 2.01, 2.01]}, "guest's distance from the site, Å": 1.13, "largest move of a host atom, Å": 0.56, "strain energy of the fixed cell, eV": 0.17, "atoms around the guest (x y z from it, Å)": "V -1.91 -1.10 0.10; V 0.01 2.21 0.10; V 1.92 -1.10 0.10; Al 0.01 -1.64 2.15; Al -1.42 0.83 2.15; Al 1.44 0.83 2.15; V 0.01 -1.63 -2.21; V -1.41 0.82 -2.21; V 1.42 0.82 -2.20; C -1.46 -2.54 -1.16; C -2.93 0.01 -1.16; C 1.47 -2.54 -1.16; C -1.47 2.54 -1.16; C 1.48 2.54 -1.16; C 2.94 0.01 -1.16; V 0.01 -3.32 -0.03; V -2.87 1.67 -0.03; V 2.89 1.67 -0.03"}}, "added, as an interstitial": {"solution energy, eV": {"r²SCAN": 3.38, "PBEsol": 3.53, "RPBE": 3.21, "optB86b-vdW": 3.27}, "agreement": "r²SCAN, PBEsol, RPBE and optB86b-vdW put it from 3.21 to 3.53 eV, a spread of 9% of r²SCAN's value.", "in r²SCAN": {"form": "The guest lies off the sites, 0.92 Å from the nearest. Empty or shared site: Al (0.9 Å from the guest). An atom of Al lies off the sites, 2.26 Å from the guest.", "guest's nearest atoms' distances, Å": {"Al": [2.26, 2.34, 2.49, 2.62], "V": [2.48, 2.48, 2.78, 2.78]}, "guest's moment, μB": 0.0, "relaxation volume, Å³": 17.3, "atoms around the guest (x y z from it, Å)": "Al 1.57 -1.63 0.00; Al -1.35 1.91 0.00; V -1.18 0.00 2.18; V -1.18 0.00 -2.18; Al 1.83 1.68 0.00; Al -2.48 -0.85 0.00; V 1.75 -0.03 2.16; V 1.75 -0.03 -2.17; V 0.28 2.42 2.13; V 0.28 2.42 -2.13; V 0.29 -2.54 2.12; V 0.29 -2.54 -2.12; C 0.29 0.78 3.30; C 0.29 0.78 -3.30", "strain energy of the fixed cell, eV": 0.11}}}, "run_times": ["r²SCAN relaxation of the perfect supercell, in our DFT code (128 atoms): 65 s on 16 vCPUs (AMD EPYC).", "r²SCAN single points at the full cutoff, on the fine mesh with a search for lower electronic states, and on the coarse mesh, in our DFT code, 10 runs (128 to 129 atoms): 41 to 98 s each on one H100.", "single points in PBEsol, RPBE, optB86b-vdW, in our DFT code, 5 runs (128 to 129 atoms): 12 to 43 s each on one H100.", "relaxations of a reference crystal or molecule in each functional, in our DFT code, 10 runs (1 to 8 atoms): 5 to 66 s each on 8 vCPUs (AMD EPYC, AMD EPYC 9755).", "a search for single sites' forms with the learned potential PET-OMat-S 1.0, which only proposes structures, 3 runs (128 atoms): 66 to 149 s each on 4 vCPUs (AMD EPYC).", "r²SCAN relaxations of one site, in our DFT code, 3 runs (128 atoms): 258 to 644 s each on 8 vCPUs (AMD EPYC 9755).", "a search for forms and paths with the learned potential PET-OMat-S 1.0, which only proposes structures (129 atoms): 1,551 s on 8 vCPUs (Intel Xeon).", "a stretch of the search for the lowest path, which is many r²SCAN relaxations and elastic bands, in our DFT code (129 atoms): 885 s on one H100."]}